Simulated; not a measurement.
{"formula": "Fr2TlAs", "space_group": "Amm2", "property": "effective masses", "method": {"name": "r²SCAN+rVV10 without spin–orbit coupling or phonons, as the bare bands' conductivity masses, averaged over each edge's carriers at 300 K", "program": "The DFT code and BoltzTraP2 26.3.1", "known_error": "In our tests against HSE06 with spin–orbit coupling, r²SCAN's mean masses were 8% off for the electrons of 12 semiconductors and 13% off for the holes of nine, which were mostly too light."}, "notes": ["A carrier's mass is the harmonic mean over directions.", "The distance to the next band is the least at one k-point, among the states within 0.1 eV of the edge.", "Spin–orbit coupling on its heavy atoms can change the masses markedly.", "Coordinates of k are in the reciprocal axes of the conventional cell.", "The remaining notes are on the crystal's structure and ground state.", "Nearly all the compounds of Fr from which the hull is built are copies of like elements' compounds, so a missing competing phase is likelier than usual."], "caution": "The crystal's structure or ground state is in some doubt; see the notes after the results.", "structure": {"cell": {"a": 4.435, "b": 5.745, "c": 13.928}, "sites": [["Fr", "2a", 0, 0, 0], ["Fr", "2b", 0.5, 0, 0.3033], ["Tl", "2a", 0, 0, 0.7012], ["As", "2b", 0.5, 0, 0.5795]], "relaxed_in": "r²SCAN+rVV10", "starting_structure": "a guess, made by putting other elements into another crystal's structure, with its cell estimated from like compounds, by learned potentials and a fit to DFT's volumes"}, "values": {"electron_mass_mₑ": 0.57, "electron_masses_by_direction_mₑ": {"along b": 0.39, "along a": 0.52, "along c": 1.4}, "electron_density_of_states_mass_mₑ": 0.94, "effective_density_of_conduction_states_at_300_K_per_cm3": 2.3e+19, "conduction_bottom_at": "near k = (0.01, 0.41, 0.95)", "distance_to_the_next_conduction_band_eV": 1.33, "hole_mass_mₑ": 2.2, "hole_masses_by_direction_mₑ": {"along a": 1.9, "along b": 2.0, "along c": 3.0}, "hole_density_of_states_mass_mₑ": 3.7, "effective_density_of_valence_states_at_300_K_per_cm3": 1.8e+20, "valence_top_at": "near k = (0, 0.33, 0)", "distance_to_the_next_valence_band_eV": 0.46}, "ground_state": {"method": "r²SCAN+rVV10", "program": "dft", "energy_above_hull_meV_per_atom": 8, "magnetic_order": "none"}, "notes_on_the_results": {"notes": ["The remaining notes are on the crystal's structure and ground state.", "In r²SCAN+rVV10, a gap as narrow as this crystal's is often half the real one, or less."]}, "run_times": {"this_property": ["r²SCAN+rVV10 single point with band energies, 3 runs (4 atoms, 144 k-points): from 17 s (bands at 2 k-points) to 43 s (bands at 139 k-points) on 4 vCPUs (Intel Xeon), summing to 89 s.", "r²SCAN+rVV10 single point with band energies, 4 runs (4 atoms, 144 k-points): from 26 s (bands at 320 k-points) to 30 s (bands at 249 k-points) on 16 vCPUs (Intel Xeon), summing to 1.9 min.", "BoltzTraP2, band interpolation and Boltzmann transport (4 atoms, 2 bands, 688 irreducible k-points): 24 s on 4 vCPUs (Intel Xeon).", "Together these used 37 vCPU-minutes."]}}